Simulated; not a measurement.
{"formula": "Fr2RbAgF6", "space_group": "Fm-3m", "property": "band gap", "method": {"name": "HSE06, without phonons or spin–orbit coupling, but for the values that name the coupling", "program": "dft", "known_error": "We have no test on such magnets, and in our tests on 44 magnetic insulators of 3d metals HSE06 missed the measured gap by 0.7 eV on average."}, "notes": ["Whether the gap is direct is judged in the zone of the magnetic cell, which is twice as large as the crystal's primitive cell and folds its bands.", "That is with the moments along c, and is only an estimate, since a magnet's band edges may be other states in the two methods.", "The remaining notes are on the crystal's structure and ground state.", "Nearly all the compounds of Fr from which the hull is built are copies of like elements' compounds, so a missing competing phase is likelier than usual.", "r²SCAN can choose the wrong magnetic order, or give one to a crystal that really has none."], "values": {"band_gap_eV": 3.1, "gap_type": "direct", "least_direct_gap_eV": 3.1, "band_gap_with_spin_orbit_eV": 3.08}, "structure": {"cell": {"a": 9.475}, "sites": [["Fr", "8c", 0.25, 0.25, 0.25], ["Rb", "4a", 0, 0, 0], ["Ag", "4b", 0.5, 0.5, 0.5], ["F", "24e", 0.2805, 0, 0]], "relaxed_in": "r²SCAN", "starting_structure": "a guess, made by putting other elements into another crystal's structure, with its cell estimated from like compounds, by learned potentials and a fit to DFT's volumes"}, "ground_state": {"method": "r²SCAN", "program": "dft", "energy_above_hull_meV_per_atom": 0, "band_gap_eV": 1.56, "band_gap_with_spin_orbit_eV": 1.54, "magnetic_order": "antiferromagnetic"}, "notes_on_the_results": {"notes": ["The gap with spin–orbit coupling is HSE06's, less the 0.02 eV that the coupling takes from the gap in r²SCAN on this structure."]}, "run_times": {"this_property": ["HSE06 single point with band energies (20 atoms, 16 k-points, bands at 1 k-point, spin-polarised): 29 s on 32 vCPUs (Intel Xeon)."]}}